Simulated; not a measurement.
{"series": "Pairs of an interstitial H with a defect on a site of Mg in rock-salt MgO, at the charge +1", "what_changes": "the partner", "about": "These values are gathered from the members' own records, and the series may have further members that aren't given here. A pair of members is compared in the methods that have both. The methods disagree on it if two put it in opposite orders, each by more than any stated margin, and it's otherwise too close to tell if one is within that margin. Signs are counted likewise. A percentage is null where the mean size is within the margin. Agreement between methods doesn't show that they're right.", "quantities": [{"quantity": "the relaxation volume with the Fermi level tied to the conduction band's edge, in Å³", "methods_and_checks": ["Plane-wave PAW DFT, from supercells' stresses, with each method on its own lattice. Against measurements, and as a share of their mean size, HSE06 missed the volumes of 12 dopants in Si, Ge, GaAs and diamond by 20% on average, the pressure shifts of 16 levels in Si, Ge, GaAs and InP by 19%, and the traceless dipoles of 6 defects in Si and diamond by 26%, with every clear sign right. Most of those levels' shifts are largely the band's own. No other host was checked, and so no oxide or nitride."], "members": [{"member": "Ti on a site of Mg", "HSE06": 15.7, "DD-r²SCAN": 15.8, "r²SCAN": 15.6}, {"member": "a vacancy of Mg", "HSE06": 13.3, "DD-r²SCAN": 13.8, "HSEsol": 12.4}], "agreement": {"margin": 0.7, "all methods": {"on_each_member's_sign": {"agree": 2, "disagree": 0}, "on_each_pair's_order": {"agree": 1, "disagree": 0}}, "DD-r²SCAN against HSE06": {"on_each_member's_sign": {"agree": 2, "disagree": 0}, "on_each_pair's_order": {"agree": 1, "disagree": 0}, "mean_difference": 0.3, "mean_absolute_difference_as_percent_of_the_mean_size": 2.1, "mean_absolute_difference_in_changes_between_members_as_percent_of_their_mean_size": 16.7}}}]}